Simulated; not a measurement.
{"material": "P6₃/mmc CuAlO₂(10-10) on Pnma GeS(100)", "family": "junctions of semiconductors and insulators", "design": {"substrate": "GeS", "film": "CuAlO2 P6_3/mmc", "fit": 1}, "method": "One abrupt interface between two stoichiometric slabs in vacuum, at 0 K, with the film strained to the substrate. Indices are on the axes of each space group's standard setting. Each crystal was relaxed beforehand in r²SCAN+rVV10 in VASP. The learned potential PET-MAD ranked its faces and endings, and with D3 chose the arrangement, and but for magnetic metals and some other magnets set the film's thinning and inner displacements and each slab's far face, which DFT holds as they are. r²SCAN+rVV10 in our DFT code (PAW, 480 eV, dipole correction) relaxed up to 6 Å on each side of the interface, and the same atoms of each slab alone, for up to three pairs of endings. The values are those of the pair with the highest work of separation less the cost of its two cuts, which is the potential's less what the bare slabs gain in DFT. Band edges are those of the unstrained bulk crystals in HSE06, plus any spin–orbit shift from r²SCAN in VASP, lined up by the atoms' potentials in each slab's middle, and followed to the interface along any field there.", "check_against_measurements": {"summary": "The valence offsets were compared with published measurements on 103 pairs, whatever face was measured, and the conduction offsets on 40, many of them derived from measured gaps. They were 0.91 and 0.93 eV off (root mean square). Half of the valence offsets were within 0.38 eV, but 19 missed by over 1 eV, and the worst by 3.9 eV. Sorted afterwards, those with a face that is said to be made neutral by a partly filled plane, or with a warning of a field, did no better than predicting no change, and those with a gap of over 6 eV were about 1.2 eV off. The work and the dipole are unchecked. About a fifth of the library was added after this comparison: most of its magnets, ordered alloys and semimetals, every crystal of over 24 atoms, and those with Pr, Nd or a noble gas.", "properties": {"valence offset": {"bar": "missed, with a mean error in a change of 0.92 eV, against a bar of 0.35 and 1.76 for predicting no change", "least_change_taken_as_resolved": "0.95 eV"}, "conduction offset": {"bar": "missed, with a mean error in a change of 0.70 eV, against a bar of 0.35 and 1.42 for predicting no change", "least_change_taken_as_resolved": "0.95 eV"}}}, "warnings": ["Nothing tests how far the two crystals would react in time, or whether this interface could be grown. Other faces, endings or oxygen contents can give very different values."], "substrate": {"formula": "GeS", "space_group": "Pnma", "lattice_lengths_A": [10.519, 3.602, 4.409], "face": "(100)", "cells_in_the_ending": 1, "outer_planes_before_relaxing": "GeS, GeS at 2.5 Å", "on_the_relaxed_bare_face": "each element's outermost atom lies at a depth of 0.0 Å for Ge and 0.3 Å for S", "hse06_gap_eV": 1.69, "r2scan_rvv10_gap_without_spin_orbit_coupling_eV": 1.3, "spin_orbit_coupling_included": true, "bare_ionisation_energy_eV": 5.16, "bare_electron_affinity_eV": 3.47}, "film": {"formula": "CuAlO2", "space_group": "P6_3/mmc", "lattice_lengths_A": [2.834, 2.834, 11.297], "face": "(10-10)", "cells_in_the_ending": 1, "outer_planes_before_relaxing": "CuO₂, Al₂ at 0.8 Å, CuO₂ at 1.6 Å, CuO₂ at 2.5 Å", "on_the_relaxed_bare_face": "each element's outermost atom lies at a depth of 0.0 Å for Cu, 0.0 Å for O and 0.8 Å for Al", "note": "The lattice lengths are the unstrained crystal's, and the bare levels the strained film's.", "hse06_gap_eV": 3.5, "r2scan_rvv10_gap_without_spin_orbit_coupling_eV": 2.26, "spin_orbit_coupling_included": true, "bare_ionisation_energy_eV": 6.22, "bare_electron_affinity_eV": 2.72}, "fit": "2 cells of CuAlO₂(10-10) on 4 of GeS(100), with [1-210] along [011], in 63.5 Å² and 208 atoms; the film is strained by +2.3% and −3.0% in the plane and +0.2% along its normal", "values": {"valence_offset_eV": -1.13, "conduction_offset_eV": 0.68, "work_of_separation_J_per_m2": 0.42, "shortest_distance_across_A": 2.75, "interface_dipole_eV": -0.07, "alignment": "straddling (type I), with the lower conduction edge in GeS and the higher valence edge in GeS"}, "standard_errors": {}, "definitions": {"valence_offset_eV": "The film's valence edge less the substrate's.", "conduction_offset_eV": "The film's conduction edge less the substrate's.", "work_of_separation_J_per_m2": "The energy to part the interface into two relaxed slabs, with the film still strained.", "shortest_distance_across_A": "The shortest distance between an atom of the substrate and one of the film.", "interface_dipole_eV": "How far joining raises the film's levels against the substrate's, from where a common vacuum level puts them."}, "search": ["the learned potential PET-MAD, with D3's dispersion, relaxed 32 placings, and has a work of separation of 0.41 J/m² for this one", "GeS ends, before relaxing and in one cell of its face, in GeS, GeS at 2.5 Å", "CuAlO₂ ends, before relaxing and in one cell of its face, in CuO₂, Al₂ at 0.8 Å, CuO₂ at 1.6 Å, CuO₂ at 2.5 Å"], "other_endings": [], "bonding": "shortest distance across 2.75 Å (Cu–Ge, the film's atom first); contacts within 1.17 times their covalent radii and 0.7 Å of both atoms' shortest: Cu–Ge 3.1 per nm² at 2.75–2.89 Å", "structure": {"cell_A": [[3.602, 4.409, 0.0], [-7.204, 8.819, 0.0], [0.0, 0.0, 60.48]], "symbols": "Ge S S Ge Ge S S Ge Ge S S Ge Ge S S Ge Ge S S Ge Ge S S Ge Ge S S Ge Ge S S Ge Ge S S Ge Ge S S Ge Ge S S Ge Ge S S Ge Ge S S Ge Ge S S Ge Ge S S Ge Ge S S Ge Ge S S Ge Ge S S Ge Ge S S Ge Ge S S Ge Cu O O Al Al Cu O O Cu O O Al Al Cu O O Cu O O Al Al Cu O O Cu O O Al Al Cu O O Cu O O Al Al Cu O O Cu O O Al Al Cu O O Cu O O Al Al Cu O O Cu O O Al Al Cu O O Cu O O Al Al Cu O O Cu O O Al Al Cu O O Cu O O Al Al Cu O O Cu O O Al Al Cu O O Cu O O Al Al Cu O O Cu O O Al Al Cu O O Cu O O Al Al Cu O O Cu O O Al Al Cu O O", "substrate_atoms": 80, "positions_from_the_learned_potential_A": [[-0.9, 7.06, 7.55], [-2.7, 8.66, 7.86], [-0.9, 6.47, 9.89], [-2.7, 4.87, 10.19], [-0.9, 8.24, 12.91], [-2.7, 6.64, 13.21], [-0.9, 4.44, 15.28], [-2.7, 6.03, 15.57], [-0.9, 7.19, 18.17], [-2.7, 8.79, 18.47], [-0.9, 6.58, 20.54], [-2.7, 4.99, 20.83], [-0.9, 8.24, 23.43], [-2.7, 6.64, 23.72], [-0.9, 4.44, 25.79], [-2.7, 6.03, 26.09], [-0.89, 7.04, 28.84], [-2.73, 8.61, 29.08], [-0.89, 6.45, 31.23], [-2.72, 4.83, 31.49], [-4.5, 7.06, 7.55], [-6.3, 8.66, 7.86], [-4.5, 6.47, 9.89], [-2.7, 9.28, 10.19], [-4.5, 8.24, 12.91], [-2.7, 11.05, 13.21], [-0.9, 8.85, 15.28], [-2.7, 10.44, 15.57], [-4.5, 7.19, 18.17], [-6.3, 8.79, 18.47], [-4.5, 6.58, 20.54], [-2.7, 9.4, 20.83], [-4.5, 8.24, 23.43], [-2.7, 11.05, 23.72], [-0.9, 8.85, 25.79], [-2.7, 10.44, 26.09], [-4.53, 7.0, 28.83], [-6.27, 8.68, 29.14], [-4.56, 6.36, 31.18], [-2.76, 9.18, 31.41], [-4.5, 11.46, 7.55], [0.9, 4.25, 7.86], [-4.5, 10.87, 9.89], [-6.3, 9.28, 10.19], [2.7, 3.83, 12.91], [0.9, 2.24, 13.21], [-4.5, 8.85, 15.28], [0.9, 1.63, 15.57], [-4.5, 11.6, 18.17], [0.9, 4.38, 18.47], [-4.5, 10.99, 20.54], [-6.3, 9.4, 20.83], [2.7, 3.83, 23.43], [0.9, 2.24, 23.72], [-4.5, 8.85, 25.79], [0.9, 1.63, 26.09], [-4.49, 11.53, 28.82], [0.95, 4.36, 29.05], [-4.49, 10.9, 31.16], [-6.29, 9.34, 31.47], [-0.9, 2.65, 7.55], [-2.7, 4.25, 7.86], [-0.9, 2.06, 9.89], [0.9, 4.87, 10.19], [-0.9, 3.83, 12.91], [0.9, 6.64, 13.21], [2.7, 4.44, 15.28], [0.9, 6.03, 15.57], [-0.9, 2.78, 18.17], [-2.7, 4.38, 18.47], [-0.9, 2.17, 20.54], [0.9, 4.99, 20.83], [-0.9, 3.83, 23.43], [0.9, 6.64, 23.72], [2.7, 4.44, 25.79], [0.9, 6.03, 26.09], [-0.84, 2.72, 28.77], [-2.69, 4.26, 29.12], [-0.81, 2.17, 31.09], [1.01, 4.9, 31.41], [-3.53, 12.18, 52.93], [2.18, 4.45, 52.9], [-2.03, 11.09, 52.9], [0.7, 3.81, 52.07], [-2.35, 9.52, 52.07], [-0.83, 6.67, 51.24], [0.7, 5.61, 51.34], [-2.35, 7.72, 51.34], [-4.43, 11.08, 50.38], [1.27, 3.32, 50.38], [-2.93, 10.01, 50.38], [1.41, 5.04, 49.61], [-4.87, 6.09, 49.62], [0.08, 7.77, 48.8], [1.58, 6.73, 48.8], [-1.43, 8.81, 48.8], [-3.52, 12.18, 47.97], [2.16, 4.42, 47.97], [-2.01, 11.11, 47.97], [0.53, 3.91, 47.15], [-2.18, 9.42, 47.15], [-0.82, 6.67, 46.33], [0.69, 5.62, 46.33], [-2.34, 7.72, 46.33], [-4.43, 11.08, 45.51], [1.26, 3.31, 45.51], [-2.91, 10.03, 45.51], [1.43, 5.01, 44.69], [-4.88, 6.12, 44.69], [0.08, 7.77, 43.87], [1.59, 6.72, 43.87], [-1.44, 8.82, 43.87], [-3.52, 12.18, 43.05], [2.17, 4.41, 43.05], [-2.01, 11.13, 43.05], [0.53, 3.91, 42.23], [-2.18, 9.42, 42.23], [-0.82, 6.67, 41.41], [0.69, 5.62, 41.41], [-2.34, 7.72, 41.41], [-4.43, 11.08, 40.59], [1.26, 3.31, 40.59], [-2.91, 10.03, 40.59], [1.43, 5.01, 39.77], [-4.88, 6.12, 39.77], [0.08, 7.77, 38.95], [1.59, 6.7, 38.95], [-1.44, 8.84, 38.95], [-3.53, 12.18, 38.11], [2.16, 4.4, 38.12], [-2.01, 11.14, 38.12], [0.53, 3.88, 37.31], [-2.18, 9.45, 37.31], [-0.83, 6.67, 36.56], [0.67, 5.59, 36.54], [-2.32, 7.74, 36.53], [-4.43, 11.08, 35.65], [1.24, 3.3, 35.57], [-2.89, 10.03, 35.57], [1.25, 5.09, 34.87], [-4.7, 6.04, 34.86], [0.11, 7.8, 33.8], [1.57, 6.64, 34.01], [-1.4, 8.88, 34.03], [-5.33, 9.98, 52.93], [0.37, 2.25, 52.9], [-3.83, 8.88, 52.9], [-1.1, 1.61, 52.07], [-4.16, 7.32, 52.07], [-2.63, 4.46, 51.24], [-1.1, 3.41, 51.34], [-4.15, 5.52, 51.34], [-6.23, 8.87, 50.38], [-0.53, 1.12, 50.38], [-4.73, 7.81, 50.38], [-0.39, 2.83, 49.61], [-3.07, 8.3, 49.62], [-1.72, 5.57, 48.8], [-0.22, 4.52, 48.8], [-3.23, 6.61, 48.8], [-5.33, 9.98, 47.97], [0.36, 2.22, 47.97], [-3.81, 8.91, 47.97], [-1.28, 1.71, 47.15], [-3.98, 7.22, 47.15], [-2.62, 4.46, 46.33], [-1.11, 3.41, 46.33], [-4.14, 5.51, 46.33], [-6.23, 8.87, 45.51], [-0.54, 1.1, 45.51], [-4.72, 7.82, 45.51], [-0.38, 2.81, 44.69], [-3.08, 8.32, 44.69], [-1.72, 5.57, 43.87], [-0.21, 4.51, 43.87], [-3.24, 6.62, 43.87], [-5.33, 9.98, 43.05], [0.36, 2.21, 43.05], [-3.82, 8.92, 43.05], [-1.28, 1.71, 42.23], [-3.98, 7.22, 42.23], [-2.62, 4.46, 41.41], [-1.11, 3.41, 41.41], [-4.14, 5.51, 41.41], [-6.23, 8.87, 40.59], [-0.54, 1.1, 40.59], [-4.72, 7.82, 40.59], [-0.38, 2.81, 39.77], [-3.08, 8.32, 39.77], [-1.72, 5.57, 38.95], [-0.21, 4.5, 38.95], [-3.24, 6.63, 38.95], [-5.33, 9.98, 38.11], [0.36, 2.19, 38.12], [-3.82, 8.94, 38.12], [-1.27, 1.67, 37.31], [-3.98, 7.25, 37.31], [-2.62, 4.47, 36.55], [-1.13, 3.39, 36.53], [-4.12, 5.53, 36.54], [-6.23, 8.87, 35.65], [-0.56, 1.09, 35.58], [-4.69, 7.83, 35.58], [-0.56, 2.88, 34.85], [-2.89, 8.24, 34.85], [-1.75, 5.55, 33.94], [-0.25, 4.46, 34.05], [-3.22, 6.67, 34.05]], "relaxed_positions_A": [[-0.9, 7.06, 7.55], [-2.7, 8.66, 7.86], [-0.9, 6.47, 9.89], [-2.7, 4.87, 10.19], [-0.9, 8.24, 12.91], [-2.7, 6.64, 13.21], [-0.9, 4.44, 15.28], [-2.7, 6.03, 15.57], [-0.9, 7.19, 18.17], [-2.7, 8.79, 18.47], [-0.9, 6.58, 20.54], [-2.7, 4.99, 20.83], [-0.9, 8.24, 23.43], [-2.7, 6.64, 23.72], [-0.9, 4.44, 25.79], [-2.7, 6.03, 26.09], [-0.88, 7.06, 28.82], [-2.73, 8.61, 29.05], [-0.87, 6.47, 31.2], [-2.71, 4.84, 31.48], [-4.5, 7.06, 7.55], [-6.3, 8.66, 7.86], [-4.5, 6.47, 9.89], [-2.7, 9.28, 10.19], [-4.5, 8.24, 12.91], [-2.7, 11.05, 13.21], [-0.9, 8.85, 15.28], [-2.7, 10.44, 15.57], [-4.5, 7.19, 18.17], [-6.3, 8.79, 18.47], [-4.5, 6.58, 20.54], [-2.7, 9.4, 20.83], [-4.5, 8.24, 23.43], [-2.7, 11.05, 23.72], [-0.9, 8.85, 25.79], [-2.7, 10.44, 26.09], [-4.53, 7.01, 28.81], [-6.28, 8.68, 29.13], [-4.56, 6.37, 31.16], [-2.76, 9.2, 31.38], [-4.5, 11.46, 7.55], [0.9, 4.25, 7.86], [-4.5, 10.87, 9.89], [-6.3, 9.28, 10.19], [2.7, 3.83, 12.91], [0.9, 2.24, 13.21], [-4.5, 8.85, 15.28], [0.9, 1.63, 15.57], [-4.5, 11.6, 18.17], [0.9, 4.38, 18.47], [-4.5, 10.99, 20.54], [-6.3, 9.4, 20.83], [2.7, 3.83, 23.43], [0.9, 2.24, 23.72], [-4.5, 8.85, 25.79], [0.9, 1.63, 26.09], [-4.49, 11.55, 28.79], [0.95, 4.38, 29.01], [-4.5, 10.9, 31.15], [-6.31, 9.38, 31.45], [-0.9, 2.65, 7.55], [-2.7, 4.25, 7.86], [-0.9, 2.06, 9.89], [0.9, 4.87, 10.19], [-0.9, 3.83, 12.91], [0.9, 6.64, 13.21], [2.7, 4.44, 15.28], [0.9, 6.03, 15.57], [-0.9, 2.78, 18.17], [-2.7, 4.38, 18.47], [-0.9, 2.17, 20.54], [0.9, 4.99, 20.83], [-0.9, 3.83, 23.43], [0.9, 6.64, 23.72], [2.7, 4.44, 25.79], [0.9, 6.03, 26.09], [-0.85, 2.76, 28.72], [-2.7, 4.28, 29.09], [-0.82, 2.19, 31.06], [1.01, 4.94, 31.37], [-3.53, 12.18, 52.92], [2.17, 4.45, 52.88], [-2.03, 11.09, 52.88], [0.7, 3.81, 52.05], [-2.36, 9.52, 52.06], [-0.83, 6.67, 51.23], [0.7, 5.61, 51.33], [-2.36, 7.72, 51.33], [-4.43, 11.08, 50.37], [1.27, 3.32, 50.37], [-2.93, 10.01, 50.37], [1.41, 5.04, 49.6], [-4.87, 6.09, 49.6], [0.07, 7.77, 48.79], [1.58, 6.73, 48.78], [-1.44, 8.81, 48.79], [-3.53, 12.18, 47.96], [2.16, 4.43, 47.96], [-2.01, 11.11, 47.96], [0.52, 3.91, 47.14], [-2.18, 9.42, 47.14], [-0.83, 6.67, 46.31], [0.69, 5.62, 46.31], [-2.34, 7.72, 46.32], [-4.43, 11.08, 45.5], [1.26, 3.31, 45.5], [-2.92, 10.03, 45.5], [1.42, 5.01, 44.68], [-4.88, 6.12, 44.68], [0.07, 7.77, 43.86], [1.59, 6.72, 43.86], [-1.44, 8.82, 43.86], [-3.53, 12.18, 43.04], [2.16, 4.41, 43.04], [-2.02, 11.13, 43.04], [0.52, 3.91, 42.22], [-2.18, 9.42, 42.22], [-0.83, 6.67, 41.4], [0.69, 5.62, 41.4], [-2.34, 7.72, 41.4], [-4.43, 11.08, 40.58], [1.26, 3.31, 40.58], [-2.92, 10.03, 40.58], [1.42, 5.01, 39.76], [-4.88, 6.12, 39.76], [0.07, 7.77, 38.94], [1.59, 6.7, 38.94], [-1.44, 8.84, 38.94], [-3.53, 12.18, 38.11], [2.16, 4.4, 38.11], [-2.02, 11.14, 38.11], [0.53, 3.88, 37.29], [-2.18, 9.45, 37.29], [-0.83, 6.67, 36.54], [0.67, 5.59, 36.53], [-2.32, 7.74, 36.53], [-4.43, 11.07, 35.66], [1.24, 3.3, 35.57], [-2.9, 10.04, 35.57], [1.25, 5.09, 34.86], [-4.7, 6.04, 34.85], [0.1, 7.79, 33.84], [1.56, 6.64, 34.02], [-1.41, 8.88, 34.03], [-5.33, 9.98, 52.92], [0.37, 2.25, 52.88], [-3.83, 8.88, 52.88], [-1.1, 1.61, 52.05], [-4.16, 7.32, 52.06], [-2.63, 4.46, 51.23], [-1.1, 3.41, 51.33], [-4.16, 5.52, 51.33], [-6.23, 8.87, 50.37], [-0.53, 1.12, 50.37], [-4.73, 7.81, 50.37], [-0.39, 2.83, 49.6], [-3.07, 8.3, 49.6], [-1.73, 5.57, 48.79], [-0.22, 4.52, 48.78], [-3.24, 6.61, 48.79], [-5.33, 9.98, 47.96], [0.36, 2.22, 47.96], [-3.82, 8.91, 47.96], [-1.28, 1.71, 47.14], [-3.98, 7.22, 47.14], [-2.63, 4.47, 46.31], [-1.12, 3.41, 46.31], [-4.14, 5.52, 46.32], [-6.23, 8.88, 45.5], [-0.54, 1.11, 45.5], [-4.72, 7.82, 45.5], [-0.38, 2.81, 44.68], [-3.08, 8.32, 44.68], [-1.73, 5.57, 43.86], [-0.22, 4.51, 43.86], [-3.24, 6.62, 43.86], [-5.33, 9.98, 43.04], [0.36, 2.21, 43.04], [-3.82, 8.92, 43.04], [-1.28, 1.71, 42.22], [-3.98, 7.22, 42.22], [-2.63, 4.47, 41.4], [-1.12, 3.41, 41.4], [-4.14, 5.52, 41.4], [-6.23, 8.88, 40.58], [-0.54, 1.11, 40.58], [-4.72, 7.82, 40.58], [-0.38, 2.81, 39.76], [-3.08, 8.32, 39.76], [-1.73, 5.57, 38.94], [-0.21, 4.5, 38.94], [-3.24, 6.63, 38.94], [-5.33, 9.97, 38.11], [0.36, 2.19, 38.11], [-3.82, 8.94, 38.11], [-1.27, 1.67, 37.3], [-3.99, 7.25, 37.29], [-2.63, 4.46, 36.53], [-1.14, 3.39, 36.53], [-4.12, 5.54, 36.53], [-6.23, 8.87, 35.66], [-0.56, 1.09, 35.58], [-4.7, 7.83, 35.58], [-0.56, 2.88, 34.85], [-2.89, 8.24, 34.85], [-1.74, 5.56, 33.96], [-0.25, 4.46, 34.04], [-3.21, 6.67, 34.04]], "largest_force_eV_per_A": 0.038}, "run_times": ["structure search with the learned potential PET-MAD and D3 (208 atoms): 519 s on 16 vCPUs (AMD EPYC).", "r²SCAN+rVV10 potentials and edges of a bulk crystal in our DFT code, 2 runs (8 atoms): 6 s each on 16 vCPUs (Intel Xeon).", "HSE06 band edges of a bulk crystal in our DFT code, 2 runs (8 atoms): 6 to 10 s each on 16 vCPUs (AMD EPYC, Intel Xeon).", "r²SCAN+rVV10 relaxation of a slab in our DFT code, 3 runs (80 to 208 atoms): 147 to 381 s each on 16 vCPUs (Intel Xeon).", "r²SCAN+rVV10 single point of a slab in our DFT code, 3 runs (80 to 208 atoms): 42 to 622 s each on 16 vCPUs (Intel Xeon)."]}